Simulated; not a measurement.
{"formula": "PdTh2Se4", "space_group": "Fdd2", "property": "orbital make-up of the electronic states", "method": {"name": "r²SCAN+rVV10, with Löwdin's projections of the states", "program": "our DFT code", "known_error": "In our tests on 61 crystals, our DFT code and VASP agreed within 0.05 eV on a centre and 1 point on a share nine times in ten, but another choice of orbitals often changes a share by 10 to 60% of itself, and typically moves a centre by 0.1 eV, or by 0.3 for an early metal's d and 0.7 for a metal's p."}, "notes": ["Our DFT code projects the states on free atoms' orbitals, made orthogonal by Löwdin's method, and our own script averages over energy, so counts and shares are approximate.", "A shell's centre is the mean energy of the middle 80% of its filled states, over all its element's atoms, and its marks are the means around their 10% and 90% points. Its count includes its share of the bonds, so a formally empty shell has one too.", "Energies are from the valence-band top, and states are counted down to −12 eV, or −17 for Th 6d and Se 4p. A shell may have gaps between its marks, so its centre is a mean and needn't be a level. Weight in a distant band can pull a mark far out, and the centre too.", "The shares of the highest filled and the lowest empty state are means over any states that are degenerate with them. Those within 0.3 eV can differ, since a flatter band nearby can outweigh that state.", "In reality the 5f states of Th are much changed by spin–orbit coupling and by correlation, which are left out, so their figures are only a rough guide.", "The rest of the states lies in shells that aren't named, such as most elements' outer s, or in no orbital, as between the atoms. Most metals' empty p shells aren't projected on, so their neighbours' counts and shares take in part of that weight.", "The d shell of Th is wide enough to take in part of the neighbours' states, so its weight in the filled states can be too high.", "The f shell of Th is empty in the free atom, so its count is mixed in from other states, and its weight in the filled states depends much on the projection.", "r²SCAN puts the empty f levels of Th too low, so their share of the lowest empty states can be too high.", "These states are calculated without spin–orbit coupling, which would split Se 4p, Th 5f and Th 6d.", "The remaining notes are on the crystal's structure and ground state.", "The gap in r²SCAN+rVV10 is typically 20 to 30% too narrow, by our tests."], "structure": {"cell": {"a": 11.481, "b": 13.772, "c": 9.005}, "sites": [["Pd", "8a", 0, 0, 0], ["Th", "16b", 0.0477, 0.2176, 0.9049], ["Se", "16b", 0.0312, 0.1266, 0.6094], ["Se", "16b", 0.0793, 0.1388, 0.2065]], "relaxed_in": "r²SCAN+rVV10", "starting_structure": "a guess, made by putting other elements into another crystal's structure, and relaxing or resizing it with learned potentials"}, "values": {"filled_shells": {"Pd 4d": {"electrons_per_atom": 9.2, "centre_eV": -2.01, "lower_mark_eV": -4.0, "upper_mark_eV": -0.7}, "Th 6d": {"electrons_per_atom": 2.3, "centre_eV": null, "lower_mark_eV": null, "upper_mark_eV": -1.2}, "Th 5f": {"electrons_per_atom": 0.6, "centre_eV": -1.91, "lower_mark_eV": -3.7, "upper_mark_eV": -0.5}, "Se 4p": {"electrons_per_atom": 4.4, "centre_eV": -2.91, "lower_mark_eV": -4.6, "upper_mark_eV": -1.0}}, "shares_within_0.3_eV_of_the_valence_band_top_percent": {"Se 4p": 34, "Pd 4d": 28, "Th 6d": 16, "Th 5f": 11, "the rest": 11}, "shares_within_0.3_eV_of_the_conduction_band_bottom_percent": {"Th 6d": 53, "Th 5f": 24, "Se 4p": 6, "Pd 4d": 6, "the rest": 11}, "shares_of_the_highest_filled_state_percent": {"Se 4p": 33, "Pd 4d": 23, "Th 6d": 19, "Th 5f": 12, "the rest": 13}, "shares_of_the_lowest_empty_state_percent": {"Th 6d": 59, "Th 5f": 15, "Pd 4d": 7, "Se 4p": 7, "the rest": 11}}, "ground_state": {"method": "r²SCAN+rVV10", "program": "our DFT code", "energy_above_hull_meV_per_atom": 0, "magnetic_order": "none"}, "notes_on_the_results": {"notes": ["Part of Th 6d lies far down, among the s bands, which pull its lower mark down to −11.5 eV, and can pull its centre too, which comes out at −3.90 eV, so neither is given as a value."]}, "run_times": {"this_property": ["Our DFT code, r²SCAN+rVV10 single point with density of states (14 atoms, 4×4×4 k-mesh, 9×9×9 k-mesh for the density of states): 2.2 min on 16 vCPUs (Intel Xeon)."]}}